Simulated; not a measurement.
{"material": "I4/mcm CuAl₂(110) on R-3 CaSnO₃(0001)", "family": "metals on semiconductors and insulators", "design": {"substrate": "CaSnO3 R-3", "film": "CuAl2", "fit": 1}, "method": "One abrupt interface between two stoichiometric slabs in vacuum, at 0 K, with the film strained to the substrate. Each crystal was relaxed beforehand in r²SCAN+rVV10 in VASP. The learned potential PET-MAD ranked its faces and endings, and with D3 chose the arrangement, and but for a ferromagnet set the film's thinning and inner displacements and each slab's far face, which DFT holds as they are. r²SCAN+rVV10 in our DFT code (PAW, 480 eV, dipole correction) relaxed up to 6 Å on each side of the interface, and the same atoms of each slab alone, for up to three pairs of endings. The values are those of the pair with the highest work of separation less what its two cuts cost in the potential. Band edges are those of the unstrained bulk crystals in HSE06, plus any spin–orbit shift from r²SCAN in VASP, lined up by the atoms' potentials in each slab's middle, and followed to the interface along any field there.", "check_against_measurements": {"summary": "The barriers were compared with published measurements on 249 pairs, whatever face was measured and with a pair's two barriers related by its measured gap, and were 0.45 eV off for electrons and 0.53 for holes (root mean square), with the largest misses on wide gaps. Their differences between two substrates under one metal beat predicting none, though for electrons only narrowly without the gaps of over 5 eV, but those between two metals on one substrate didn't: they were 0.44 eV off against 0.38, though 70% of those measured at 0.2 eV or more had the right sign. The works were compared with those of 62 pairs, mostly from liquid drops on ceramics or glass and then raised by 28% (the median by which the solid metals' calculated surface energies exceed their liquids' measured surface tensions), and were 0.76 J/m² too high on average, most of all on nitrides, SiC and diamond, and their differences were worse than predicting none (1.04 against 0.54 J/m²). The dipole is unchecked. Where two metals' barriers were calculated to differ by 0.65 eV or more, the measured difference was typically a third of that, so a ranking of metals is the calculation's, and may not hold in real contacts. The 25 electron barriers that were calculated at 0.6 eV or less, with 1.5 eV or more for holes, were 0.5 eV too low on average. About a fifth of the library was added after this comparison: most of its magnets, ordered alloys and semimetals, every crystal of over 24 atoms, and those with Pr, Nd or a noble gas. Eleven electron barriers with those metals, seven of them Cr's, were then 0.77 eV off, or 0.43 without Cr on BN, which was 2.2 eV too low. Three more were stopped unfinished.", "properties": {"electron barrier": {"bar": "missed, with an error in a change of substrate of 0.63 eV, against a bar of 0.40 and 1.31 for predicting no change", "least_change_taken_as_resolved": "0.65 eV"}, "hole barrier": {"bar": "missed, with an error in a change of substrate of 0.80 eV, against a bar of 0.40 and 1.71 for predicting no change", "least_change_taken_as_resolved": "0.8 eV"}}, "failed": {"a barrier's change between two metals on one substrate": "an error of 0.44 eV, against a bar of 0.40 and 0.38 for predicting no change", "work of separation": "an error in a change of 1.04 J/m², against a bar of 0.45 and 0.54 for predicting no change"}}, "known_limit": "Against measurements of liquid metals on crystals with a gap, this method's works of separation did worse than predicting no change. They are those of ideal, clean faces, and can be many times the measured ones, above all on diamond, SiC and nitrides. Where a line on other endings gives only their values, their warnings weren't printed. Such an ending may have a field, charge in its bands, next to no gap or rearranged atoms, as about half of those in a test of junctions did. Our DFT code often warns that a k-mesh, which is shifted off Γ, lacks the crystal's symmetry. For 107 bulk crystals with that warning, the HSE06 gaps were within 0.1 eV of VASP's. Its effect on the slabs is untested.", "warnings": ["Nothing tests whether the two crystals would react, or whether this interface could be grown. Other faces, endings or oxygen contents can give very different values."], "caution": "Some of these results are doubtful; see the notes after them.", "substrate": {"formula": "CaSnO3", "space_group": "R-3", "lattice_lengths_A": [5.504, 5.504, 15.254], "face": "(0001)", "cells_in_the_ending": 1, "outer_planes_before_relaxing": "Ca, O₃ at 0.9 Å, Sn at 1.9 Å, Sn at 2.3 Å", "hse06_gap_eV": 4.8, "spin_orbit_coupling_included": true, "bare_ionisation_energy_eV": 5.34, "bare_electron_affinity_eV": 0.54}, "film": {"formula": "CuAl2", "space_group": "I4/mcm", "lattice_lengths_A": [5.99, 5.99, 4.791], "face": "(110)", "cells_in_the_ending": 1, "outer_planes_before_relaxing": "Al, Cu₂ at 0.8 Å, Al at 1.5 Å, Al₂ at 2.9 Å", "bare_work_function_eV": 4.49}, "fit": "4 cells of CuAl₂(110) on 3 of CaSnO₃(0001), with [1-11] along [10-10], in 78.7 Å² and 192 atoms; the film is strained by −0.5% and −2.5% in the plane and +1.3% along its normal", "values": {"electron_barrier_eV": 0.19, "hole_barrier_eV": 4.62, "work_of_separation_J_per_m2": 0.92, "shortest_distance_across_A": 1.81, "interface_dipole_eV": 3.76}, "standard_errors": {"electron_barrier_eV": 0.2, "hole_barrier_eV": 0.2}, "definitions": {"electron_barrier_eV": "The substrate's conduction edge less the Fermi level.", "hole_barrier_eV": "The Fermi level less the substrate's valence edge.", "work_of_separation_J_per_m2": "The energy to part the interface into two relaxed slabs, with the film still strained.", "shortest_distance_across_A": "The shortest distance between an atom of the substrate and one of the film.", "interface_dipole_eV": "How far joining raises the film's levels against the substrate's, from where a common vacuum level puts them.", "standard_errors": "Rough allowances for tied endings, a field in a slab or charge in r²SCAN's bands. They aren't statistical, and leave out the method's own error."}, "search": ["the learned potential PET-MAD, with D3's dispersion, relaxed 32 placings of 2 pairs of endings, and has a work of separation of 1.23 J/m² for this one", "CaSnO₃ ends, before relaxing and in one cell of its face, in Ca, O₃ at 0.9 Å, Sn at 1.9 Å, Sn at 2.3 Å", "CuAl₂ ends, before relaxing and in one cell of its face, in Al, Cu₂ at 0.8 Å, Al at 1.5 Å, Al₂ at 2.9 Å"], "other_endings": ["in the same DFT with CuAl₂ ending in Al₂, Al at 1.3 Å, Cu₂ at 2.1 Å, Al at 2.9 Å, which ranks 0.40 J/m² behind: electron barrier 0.02 eV, hole barrier 4.78 eV, dipole +3.94 eV and work of separation 0.52 J/m²"], "bonding": "shortest distance across 1.81 Å (Al–O, the film's atom first); contacts within 1.17 times their covalent radii and 0.7 Å of both atoms' shortest: Al–O 5.1 per nm² at 1.81–2.04 Å, Cu–Ca 8.9 per nm² at 2.77–3.31 Å, Al–Ca 2.5 per nm² at 3.21–3.32 Å", "structure": {"cell_A": [[0.0, 9.532, 0.0], [-8.255, -4.766, 0.0], [0.0, 0.0, 46.08]], "symbols": "Ca O O O Sn Sn O O O Ca Ca O O O Sn Sn O O O Ca Ca O O O Sn Sn O O O Ca Ca O O O Sn Sn O O O Ca Ca O O O Sn Sn O O O Ca Ca O O O Sn Sn O O O Ca Ca O O O Sn Sn O O O Ca Ca O O O Sn Sn O O O Ca Ca O O O Sn Sn O O O Ca Ca O O O Sn Sn O O O Ca Ca O O O Sn Sn O O O Ca Ca O O O Sn Sn O O O Ca Al Al Al Cu Cu Al Al Al Al Cu Cu Al Al Al Al Cu Cu Al Al Al Al Cu Cu Al Al Al Al Cu Cu Al Al Al Al Cu Cu Al Al Al Al Cu Cu Al Al Al Al Cu Cu Al Al Al Al Cu Cu Al Al Al Al Cu Cu Al Al Al Al Cu Cu Al Al Al Al Cu Cu Al", "substrate_atoms": 120, "positions_from_the_learned_potential_A": [[-5.5, -0.0, 6.99], [-4.43, 1.77, 7.66], [-2.07, 0.04, 7.66], [-1.75, 2.96, 7.66], [-5.5, 3.18, 8.69], [-2.75, 1.59, 8.9], [-3.85, 3.0, 9.97], [-6.18, 4.7, 9.97], [-6.48, 1.83, 9.97], [-5.5, -0.0, 10.92], [-5.5, 3.18, 11.8], [-1.63, 0.17, 12.74], [-2.09, 3.27, 12.74], [-4.54, 1.32, 12.74], [-2.75, 1.59, 13.71], [-5.5, 0.0, 14.09], [-1.12, 1.42, 15.06], [-3.42, 3.08, 15.06], [-3.71, 0.26, 15.06], [-5.5, 3.18, 16.0], [-2.75, 1.59, 16.88], [-7.13, 3.35, 17.82], [-4.84, 1.68, 17.82], [-4.54, 4.5, 17.82], [-2.75, 4.77, 18.79], [-5.5, 3.18, 19.17], [-6.63, 4.6, 20.15], [-6.17, 1.5, 20.15], [-3.71, 3.44, 20.15], [-2.75, 1.58, 21.03], [-5.51, -0.01, 21.89], [-4.41, 1.64, 22.97], [-2.09, 0.04, 22.96], [-1.73, 2.92, 22.93], [-5.42, 3.19, 23.88], [-2.7, 1.57, 24.22], [-3.83, 2.92, 25.14], [-5.95, 4.68, 25.21], [-6.58, 2.0, 25.42], [-3.75, 4.65, 26.45], [-8.25, 4.77, 6.99], [-7.18, -3.0, 7.66], [-4.82, 4.81, 7.66], [-4.5, -1.81, 7.66], [-8.25, -1.59, 8.69], [-5.5, 6.35, 8.9], [-6.6, -1.76, 9.97], [-0.67, 4.7, 9.97], [-0.98, 1.83, 9.97], [-8.25, 4.76, 10.92], [-0.0, 3.18, 11.8], [-4.38, 4.94, 12.74], [-4.84, -1.5, 12.74], [-7.29, -3.44, 12.74], [-5.5, -3.18, 13.71], [-8.26, -4.77, 14.09], [-3.88, 6.18, 15.06], [-6.17, -1.68, 15.06], [-6.47, 5.03, 15.06], [-0.0, 3.18, 16.0], [-5.5, -3.18, 16.88], [-1.63, 3.35, 17.82], [-7.59, -3.08, 17.82], [-7.29, -0.26, 17.82], [-5.5, -0.0, 18.79], [-8.26, -1.59, 19.17], [-1.12, 4.6, 20.15], [-0.67, 1.5, 20.15], [-6.47, -1.32, 20.15], [-5.5, 6.33, 21.0], [-8.25, -4.76, 21.95], [-7.15, -3.0, 23.04], [-4.85, 4.86, 22.79], [-4.57, -1.66, 23.1], [-0.04, 3.15, 24.11], [-5.44, 6.34, 24.18], [-6.62, -2.04, 25.57], [-0.74, 4.85, 25.32], [-0.99, 1.81, 25.26], [-5.5, -0.02, 25.6], [-2.75, 4.77, 6.99], [-1.68, 6.53, 7.66], [-7.57, 0.04, 7.66], [-7.26, 2.96, 7.66], [-2.75, 7.94, 8.69], [-8.25, 1.59, 8.9], [-1.1, 7.77, 9.97], [-3.42, -0.07, 9.97], [-3.73, 6.6, 9.97], [-2.75, 4.76, 10.92], [-2.75, -1.59, 11.8], [-7.13, 0.17, 12.74], [-7.59, 3.27, 12.74], [-1.79, 6.09, 12.74], [-0.0, 6.36, 13.71], [-2.75, 4.77, 14.09], [-6.63, 1.42, 15.06], [-0.67, 7.85, 15.06], [-0.96, 5.03, 15.06], [-2.75, -1.59, 16.0], [-0.0, 6.36, 16.88], [-4.38, -1.42, 17.82], [-2.09, 6.45, 17.82], [-1.79, -0.26, 17.82], [-0.0, -0.0, 18.79], [-2.75, -1.59, 19.17], [-3.88, -0.17, 20.15], [-3.42, 6.26, 20.15], [-0.96, 8.21, 20.15], [-0.01, 6.39, 20.96], [-2.73, 4.75, 21.96], [-1.57, 6.51, 22.83], [-7.34, -0.0, 23.28], [-7.19, 2.88, 22.88], [-2.69, 7.88, 24.0], [-8.24, 1.63, 24.16], [-0.98, 7.84, 25.08], [-3.22, -0.08, 25.49], [-3.66, 6.48, 25.13], [-8.1, 4.79, 25.82], [-3.43, 1.01, 39.09], [-2.07, 8.19, 39.09], [-4.82, -1.36, 37.85], [-2.75, 2.22, 36.92], [-4.82, 1.02, 36.92], [-2.76, -0.17, 36.19], [-5.48, -0.21, 34.8], [-4.15, 7.02, 34.8], [-2.74, -0.17, 33.48], [-4.79, 1.02, 32.67], [-2.73, 2.2, 32.65], [-4.81, -1.36, 31.77], [-3.41, 0.98, 30.52], [-2.05, 8.19, 30.5], [-4.72, -1.21, 29.03], [-2.72, 6.96, 28.38], [-4.96, 5.98, 28.61], [-2.8, -0.15, 27.35], [-3.43, 5.77, 39.09], [-2.07, 3.42, 39.09], [-4.82, 3.41, 37.85], [-2.75, 6.98, 36.92], [-4.82, 5.79, 36.92], [-2.76, 4.6, 36.19], [-5.48, 4.56, 34.8], [-4.15, 2.25, 34.8], [-2.74, 4.6, 33.48], [-4.82, 5.8, 32.68], [-2.77, 7.0, 32.66], [-4.82, 3.41, 31.92], [-3.46, 5.77, 30.53], [-2.08, 3.45, 30.54], [-4.79, 3.46, 29.23], [-2.7, 2.22, 28.43], [-4.77, 1.13, 28.38], [-0.63, 5.21, 27.04], [-7.56, -1.37, 39.09], [-6.2, 5.8, 39.09], [-0.69, 1.02, 37.85], [-6.88, -0.17, 36.92], [-0.69, 3.41, 36.92], [-6.88, -2.55, 36.19], [-1.35, 2.18, 34.8], [-0.02, 9.4, 34.8], [-6.87, -2.55, 33.48], [-0.67, 3.37, 32.68], [-6.85, -0.17, 32.69], [-0.69, 1.01, 31.74], [-7.5, -1.31, 30.56], [-6.3, 5.82, 30.62], [-0.69, 0.94, 28.96], [-6.83, 4.59, 28.39], [-0.63, 8.04, 28.28], [-6.8, -2.35, 27.45], [-7.56, 3.39, 39.09], [-6.2, 1.04, 39.09], [-0.69, 5.79, 37.85], [-6.88, 4.6, 36.92], [-0.69, 8.17, 36.92], [-6.88, 2.22, 36.19], [-1.35, 6.94, 34.8], [-0.02, 4.64, 34.8], [-6.87, 2.21, 33.48], [-0.7, 8.19, 32.67], [-6.89, 4.59, 32.7], [-0.68, 5.78, 32.12], [-7.56, 3.4, 30.51], [-6.16, 1.11, 30.54], [-0.77, 5.8, 29.51], [-6.89, -0.03, 28.41], [-0.63, 3.37, 28.53], [-6.71, 2.28, 27.32]], "relaxed_positions_A": [[-5.5, -0.0, 6.99], [-4.43, 1.77, 7.66], [-2.07, 0.04, 7.66], [-1.75, 2.96, 7.66], [-5.5, 3.18, 8.69], [-2.75, 1.59, 8.9], [-3.85, 3.0, 9.97], [-6.18, 4.7, 9.97], [-6.48, 1.83, 9.97], [-5.5, -0.0, 10.92], [-5.5, 3.18, 11.8], [-1.63, 0.17, 12.74], [-2.09, 3.27, 12.74], [-4.54, 1.32, 12.74], [-2.75, 1.59, 13.71], [-5.5, 0.0, 14.09], [-1.12, 1.42, 15.06], [-3.42, 3.08, 15.06], [-3.71, 0.26, 15.06], [-5.5, 3.18, 16.0], [-2.75, 1.59, 16.88], [-7.13, 3.35, 17.82], [-4.84, 1.68, 17.82], [-4.54, 4.5, 17.82], [-2.75, 4.77, 18.79], [-5.5, 3.18, 19.17], [-6.63, 4.6, 20.15], [-6.17, 1.5, 20.15], [-3.71, 3.44, 20.15], [-2.75, 1.59, 21.08], [-5.52, -0.0, 21.92], [-4.4, 1.66, 22.93], [-2.13, 0.06, 22.91], [-1.73, 2.92, 22.91], [-5.43, 3.18, 23.88], [-2.71, 1.56, 24.22], [-3.81, 2.95, 25.1], [-5.99, 4.67, 25.17], [-6.54, 1.97, 25.38], [-3.71, 4.66, 26.43], [-8.25, 4.77, 6.99], [-7.18, -3.0, 7.66], [-4.82, 4.81, 7.66], [-4.5, -1.81, 7.66], [-8.25, -1.59, 8.69], [-5.5, 6.35, 8.9], [-6.6, -1.76, 9.97], [-0.67, 4.7, 9.97], [-0.98, 1.83, 9.97], [-8.25, 4.76, 10.92], [0.0, 3.18, 11.8], [-4.38, 4.94, 12.74], [-4.84, -1.5, 12.74], [-7.29, -3.44, 12.74], [-5.5, -3.18, 13.71], [-8.26, -4.77, 14.09], [-3.88, 6.18, 15.06], [-6.17, -1.68, 15.06], [-6.47, 5.03, 15.06], [0.0, 3.18, 16.0], [-5.5, -3.18, 16.88], [-1.63, 3.35, 17.82], [-7.59, -3.08, 17.82], [-7.29, -0.26, 17.82], [-5.5, 0.0, 18.79], [-8.26, -1.59, 19.17], [-1.12, 4.6, 20.15], [-0.67, 1.5, 20.15], [-6.47, -1.32, 20.15], [-5.5, 6.34, 21.05], [-8.25, -4.76, 22.01], [-7.15, -2.97, 23.0], [-4.87, 4.86, 22.78], [-4.56, -1.71, 23.02], [-0.03, 3.17, 24.1], [-5.46, 6.34, 24.18], [-6.63, -2.03, 25.54], [-0.73, 4.89, 25.33], [-0.99, 1.8, 25.21], [-5.49, -0.04, 25.75], [-2.75, 4.77, 6.99], [-1.68, 6.53, 7.66], [-7.57, 0.04, 7.66], [-7.26, 2.96, 7.66], [-2.75, 7.94, 8.69], [-8.25, 1.59, 8.9], [-1.1, 7.77, 9.97], [-3.42, -0.07, 9.97], [-3.73, 6.6, 9.97], [-2.75, 4.76, 10.92], [-2.75, -1.59, 11.8], [-7.13, 0.17, 12.74], [-7.59, 3.27, 12.74], [-1.79, 6.09, 12.74], [0.0, 6.36, 13.71], [-2.75, 4.77, 14.09], [-6.63, 1.42, 15.06], [-0.67, 7.85, 15.06], [-0.96, 5.03, 15.06], [-2.75, -1.59, 16.0], [0.0, 6.36, 16.88], [-4.38, -1.42, 17.82], [-2.09, 6.45, 17.82], [-1.79, -0.26, 17.82], [0.0, 0.0, 18.79], [-2.75, -1.59, 19.17], [-3.88, -0.17, 20.15], [-3.42, 6.26, 20.15], [-0.96, 8.21, 20.15], [-0.01, 6.38, 21.01], [-2.73, 4.75, 22.0], [-1.58, 6.52, 22.81], [-7.42, 0.01, 23.18], [-7.18, 2.86, 22.83], [-2.7, 7.89, 23.97], [-8.23, 1.64, 24.16], [-0.95, 7.92, 24.99], [-3.22, -0.09, 25.47], [-3.65, 6.47, 25.08], [-8.11, 4.81, 25.9], [-3.43, 0.99, 39.08], [-2.08, 8.17, 39.08], [-4.82, -1.38, 37.85], [-2.75, 2.2, 36.91], [-4.82, 1.01, 36.92], [-2.76, -0.18, 36.18], [-5.48, -0.22, 34.79], [-4.15, 7.0, 34.79], [-2.75, -0.19, 33.47], [-4.8, 1.0, 32.67], [-2.73, 2.19, 32.65], [-4.8, -1.37, 31.78], [-3.4, 0.96, 30.51], [-2.06, 8.18, 30.48], [-4.75, -1.26, 29.03], [-2.68, 6.88, 28.34], [-4.9, 5.93, 28.59], [-2.78, -0.19, 27.42], [-3.43, 5.76, 39.08], [-2.08, 3.4, 39.08], [-4.82, 3.39, 37.85], [-2.75, 6.97, 36.91], [-4.82, 5.78, 36.92], [-2.76, 4.58, 36.18], [-5.48, 4.55, 34.79], [-4.15, 2.24, 34.79], [-2.75, 4.58, 33.47], [-4.82, 5.78, 32.67], [-2.78, 7.0, 32.66], [-4.8, 3.39, 31.9], [-3.43, 5.76, 30.53], [-2.11, 3.42, 30.53], [-4.75, 3.45, 29.21], [-2.71, 2.19, 28.4], [-4.78, 1.09, 28.4], [-0.71, 5.4, 27.07], [-7.56, -1.39, 39.08], [-6.2, 5.79, 39.08], [-0.69, 1.01, 37.85], [-6.88, -0.18, 36.91], [-0.69, 3.39, 36.92], [-6.89, -2.57, 36.18], [-1.35, 2.16, 34.79], [-0.02, 9.39, 34.79], [-6.87, -2.57, 33.47], [-0.67, 3.36, 32.68], [-6.85, -0.2, 32.67], [-0.69, 1.0, 31.76], [-7.53, -1.37, 30.52], [-6.28, 5.82, 30.58], [-0.66, 0.98, 28.98], [-6.8, 4.58, 28.39], [-0.62, 8.03, 28.27], [-6.82, -2.38, 27.54], [-7.56, 3.38, 39.08], [-6.2, 1.02, 39.08], [-0.69, 5.77, 37.85], [-6.88, 4.58, 36.91], [-0.69, 8.16, 36.92], [-6.89, 2.2, 36.18], [-1.35, 6.93, 34.79], [-0.02, 4.62, 34.79], [-6.87, 2.2, 33.47], [-0.69, 8.19, 32.66], [-6.88, 4.58, 32.68], [-0.69, 5.77, 32.14], [-7.55, 3.39, 30.5], [-6.17, 1.07, 30.54], [-0.72, 5.79, 29.57], [-6.93, -0.02, 28.39], [-0.69, 3.43, 28.47], [-6.7, 2.28, 27.35]], "largest_force_eV_per_A": 0.025}, "notes_on_the_results": {"warnings": ["The Fermi level has reached r²SCAN's own conduction band, whose carriers hold it back, so the barriers are less sure. The edges are read just behind the relaxed atoms.", "The interface has rearranged, moving an atom of Al in CuAl₂ by 2.3 Å. The work includes that, and another search could end elsewhere."]}, "run_times": ["structure search with the learned potential PET-MAD and D3 (192 atoms): 483 s on 16 vCPUs (AMD EPYC).", "r²SCAN+rVV10 potentials and edges of a bulk crystal in our DFT code (10 atoms): 6 s on 16 vCPUs (AMD EPYC).", "HSE06 band edges of a bulk crystal in our DFT code (10 atoms): 25 s on 16 vCPUs (Intel Xeon).", "r²SCAN+rVV10 relaxation of a slab in our DFT code, 2 runs (192 atoms): 2,104 to 3,914 s each on 16 vCPUs (AMD EPYC).", "r²SCAN+rVV10 single point of a slab in our DFT code, 2 runs (192 atoms): 2,007 to 3,135 s each on 16 vCPUs (AMD EPYC).", "r²SCAN+rVV10 relaxation of a slab in our DFT code, 3 runs (72 to 120 atoms): 33 to 173 s each on 16 vCPUs (AMD EPYC, Intel Xeon).", "r²SCAN+rVV10 single point of a slab in our DFT code, 3 runs (72 to 120 atoms): 30 to 74 s each on 16 vCPUs (AMD EPYC)."]}